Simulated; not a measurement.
{"reaction": "Ir(Me-amd)(CO)2 + CH3 → Ir(CH3NC(CH2)NCH3)(CO)2 + CH4", "what": "Abstraction in the gas: CH3 takes H from C.", "abbreviations": {"Me-amd": "N,N'-dimethylacetamidinate, C4H9N2"}, "about": "One reaction of two uncharged molecules in the gas. The first is a precursor for atomic layer or chemical vapour deposition, a fragment of one or the product of its earlier exchanges, and the other a co-reactant, etchant, by-product or radical that it may meet. Such reactions run where doses overlap, and are only analogues of those on a surface. The reaction was listed by rule, so the same pair may react faster in another way, and its molecules may never have been made. Each is taken as a monomer, though some, such as BH3 and many of Al's, dimerise. Formulas show which atoms are joined, and no multiple bonds.", "method": {"program": "PySCF 2.15.1, in Gaussian basis sets with density fitting. Elements beyond Kr have scalar-relativistic core potentials, and lighter ones no relativity.", "search": "The learned potential OrbMol-v2 searched each molecule's shapes, conformers and spins. It sought the path from random guesses with the bonds half made, and by drawing the free molecules together, and followed each saddle down on both sides. Isomers of one complex are taken to interconvert freely.", "structures": "The lowest few forms of each molecule and the lowest path's saddles were relaxed in ωB97X-D3(BJ), in def2-TZVP with def2-SVP on C and H. So were that path's intermediates, and the reactants' complex and the deepest one where the potential binds them by over 34 kJ/mol, in one whole spin. That functional also gave the harmonic vibrations (by finite differences), the dipoles, the Mayer bond orders and the Hirshfeld charges, whose free atoms are spherical, spin-restricted Hartree–Fock ones.", "energies": "Single points on those structures in def2-TZVPD, with no counterpoise correction. ωB97M-V is the main method, and each molecule has the spin that is lowest in it. Open shells are unrestricted, and so is a singlet saddle, pair's complex or molecule with a partly filled d shell, where ωB97X-D3(BJ) finds that lower. Those states were tested for stability only in that functional, from which the others start. The d⁰ molecules of Cr, Ru and Os were tested too, unless a doubt says otherwise, but are taken as open shells only where all four functionals prefer that by 8 kJ/mol or more, since exact exchange favours it. Other singlet molecules are restricted and untested. r²SCAN has no exact exchange, and usually puts barriers too low. Spin–orbit coupling is left out, but for the levels of free O, OH and halogen atoms, which are from separate first-order PBE0 runs in our DFT code.", "thermal_terms": "Ideal gases at 1 bar, of rigid rotors with unscaled harmonic vibrations, each in one conformer. The entropy of modes under about 100 cm⁻¹ is damped by Grimme's formula. All the methods share these terms.", "rates": "Transition-state theory from the free reactants over each saddle, with Eckart's tunnelling. That is in series with their meeting, as hard spheres 5 Å across, and with the products' parting, by detailed balance with such a meeting (or for a single product, with its falling apart at kT/h). They're forward rates, in the limit of high pressure, with any complex in a steady state. An error of 10 kJ/mol changes one eightfold at 300 °C. The shared entropies' error can be tenfold too, and isn't in the spread."}, "known_errors": ["Against measurements on small molecules, ωB97M-V missed three of our five marks. Its reaction enthalpies are off by 7 kJ/mol on average (8%) in 27 cases with no transition metal, which passed, and by 20 (24%) in 14 with one, which missed. Its 16 rates of abstraction are off threefold on average, which passed. Its 12 other rates are off twentyfold, and their changes between like cases by 106%, which missed. The worst are its only two of transition metals: Ti(NMe2)4 with NH3 is ten million times too slow, for no known reason, and Fe(CO)4 with H2, which changes spin, 20,000 times too fast. Its 20 activation energies are off by 7 kJ/mol (42%), which missed. In that order CCSD(T), which lacks that Ti case, is off by 6%, 16%, elevenfold, eightfold and 21%. Four more cases have no calculated rate. Nearly all the rates are of silanes and germanes, and none is of Mo, W, Ru, Rh or Ir, nor of an exchange between centres, a silylation, an addition to an oxo or a transfer of O.", "In 47 random cases with a rate, most of them small, a separate search from other random starts gave one over ten times higher in 1 (2%), by 300,000 times, and over ten times lower in 2.", "DFT refines only the potential's lowest saddle for a stage, unless that fails. "], "molecules": {"Ir(Me-amd)(CO)2": {"spin": "singlet", "reacting_bonds": ["C–H 1.10 Å, order 0.94"], "charges_e": ["Ir +0.06", "C -0.10"], "dipole_D": 4.9, "symmetry_number": 1}, "CH3": {"spin": "doublet", "dipole_D": 0.0, "symmetry_number": 6}, "Ir(CH3NC(CH2)NCH3)(CO)2": {"spin": "doublet", "charges_e": ["Ir +0.07"], "dipole_D": 4.69, "symmetry_number": 1}, "CH4": {"spin": "singlet", "reacting_bonds": ["C–H 1.10 Å, order 1.00"], "dipole_D": 0.0, "symmetry_number": 12}}, "reaction_enthalpy_at_298_K_kJ_mol": {"ωB97M-V": -35.9, "PW6B95-D3(BJ)": -45.4, "PBE0-D3(BJ)": -41.1, "r²SCAN-D4": -45.2, "range": "9.5 kJ/mol, 23% of their mean size", "signs": "agree"}, "of_which_zero_point_kJ_mol": 4.3, "reaction_entropy_at_298_K_J_mol_K": -11.4, "ωB97M-V_reaction_free_energy_at_1_bar_kJ_mol": {"100 °C": -31.9, "200 °C": -31.1, "300 °C": -30.4, "400 °C": -29.6}, "paths": [{"whole_spin": "doublet", "tries": 208, "path": "The lowest found. A lower one may exist.", "stages": [{"saddle_between": "the reactants' complex and the products' complex, by descents on the potential, whose saddle is like this one", "imaginary_mode_cm-1": "1708i", "enthalpy_over_the_free_reactants_at_298_K_kJ_mol": {"ωB97M-V": 39.8, "PW6B95-D3(BJ)": 29.5, "PBE0-D3(BJ)": 23.8, "r²SCAN-D4": 21.8, "range": "18.0 kJ/mol, 63% of their mean size", "signs": "agree"}, "of_which_zero_point_kJ_mol": -1.8, "entropy_at_298_K_J_mol_K": -142.5, "parting": ["C–H 1.30 Å, order 0.55"], "forming": ["C–H 1.39 Å, order 0.50"], "charge_on_the_first_reactants_atoms_e": -0.03, "spin_on_them": 0.46, "structure_Å": "Ir 0.00 0.00 0.00; C 0.05 -3.05 -1.23; H 0.07 -3.73 -0.35; H -1.00 -2.94 -1.53; H 0.58 -3.55 -2.06; N 0.61 -1.75 -0.95; C 1.89 -1.54 -0.66; C 2.95 -2.56 -0.66; H 2.76 -3.42 -1.32; H 2.90 -3.06 0.54; H 3.97 -2.18 -0.75; N 2.05 -0.28 -0.25; C 3.27 0.24 0.31; H 3.16 1.32 0.47; H 3.51 -0.22 1.29; H 4.13 0.09 -0.36; C -0.09 1.63 0.89; O -0.10 2.63 1.45; C -1.85 -0.17 0.04; O -2.99 -0.32 0.05; C 2.76 -3.51 1.85; H 2.52 -4.58 1.74; H 3.73 -3.31 2.31; H 1.93 -2.90 2.23"}], "lowest_complexes_found": [{"what": "the reactants' complex", "enthalpy_over_the_free_reactants_at_298_K_kJ_mol": {"ωB97M-V": -6.6, "PW6B95-D3(BJ)": -6.4, "PBE0-D3(BJ)": -7.2, "r²SCAN-D4": -6.1, "range": "1.1 kJ/mol, of values near zero", "signs": "agree"}, "entropy_at_298_K_J_mol_K": -94.7, "parting": ["C–H 1.10 Å, order 0.93"], "forming": ["C–H 2.92 Å, order 0.02"], "charge_on_the_first_reactants_atoms_e": 0.0, "spin_on_them": 0.03}]}], "rates": {"°C": [100, 200, 300, 400], "log10_rate_constant_cm3_per_molecule_and_s": {"ωB97M-V": [-18.5, -17.6, -16.9, -16.4], "PW6B95-D3(BJ)": [-17.2, -16.5, -16.0, -15.6], "PBE0-D3(BJ)": [-16.4, -15.9, -15.5, -15.1], "r²SCAN-D4": [-16.2, -15.7, -15.3, -15.0], "range": [2.3, 1.9, 1.6, 1.4]}, "ωB97M-V_log10_chance_per_collision": [-9.3, -8.4, -7.8, -7.2], "ωB97M-V_limited_at_300_°C_by": "a saddle", "ωB97M-V_tunnelling_factor_at_the_highest_saddle": [8.7, 3.5, 2.3, 1.8]}, "run_times": ["search over shapes, conformers and spins, with the learned potential OrbMol-v2, 4 runs (4 to 20 atoms): 9 to 117 s each on 4 vCPUs (AMD EPYC, Intel Xeon).", "ωB97X-D3(BJ) relaxations and vibrations, and single points in four functionals, in PySCF (20 atoms): 1,633 s on 16 vCPUs (AMD EPYC).", "ωB97X-D3(BJ) relaxations and vibrations, and single points in four functionals, in PySCF, 2 runs (4 to 5 atoms): 15 to 17 s each on 4 vCPUs (AMD EPYC).", "ωB97X-D3(BJ) relaxations and vibrations, and single points in four functionals, in PySCF (19 atoms): 4,722 s on 8 vCPUs (AMD EPYC).", "search for a reaction's path, with the learned potential OrbMol-v2, 2 runs (24 atoms): 652 to 739 s each on 16 vCPUs (AMD EPYC).", "ωB97X-D3(BJ) saddle search and vibrations, and single points in four functionals, in PySCF (24 atoms): 2,301 s on 16 vCPUs (AMD EPYC).", "ωB97X-D3(BJ) relaxation of a complex, its vibrations, and single points in four functionals, in PySCF (24 atoms): 4,134 s on 16 vCPUs (AMD EPYC)."]}